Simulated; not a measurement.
{"series": "Adsorption of single atoms on hydroxylated α-Al₂O₃(1-102), with 4.1 terminal OH and 4.1 bridging OH per nm²", "what_changes": "the element", "about": "These values are gathered from the members' own records, and the series may have further members that aren't given here. A pair of members is compared in the methods that have both. The methods disagree on it if two put it in opposite orders, each by more than any stated margin, and it's otherwise too close to tell if one is within that margin. Signs are counted likewise. A percentage is null where the mean size is within the margin. Agreement between methods doesn't show that they're right.", "quantities": [{"quantity": "adsorption energy, in eV", "methods_and_checks": ["Plane-wave PAW DFT, with one adsorbate in a periodic slab's cell. A learned potential proposed the poses, r²SCAN+rVV10 relaxed the best, and the other functionals took its lowest structure, which they relaxed again on metals and left as it was elsewhere, so another form may be lower in them. Each value is for the lowest structure found in which the adsorbate stays whole, counted from the clean slab and the free adsorbate, and is negative for binding. A member that reacted in every start, or in effect in its lowest structure, is missing. Reactions weren't searched for and no barrier was calculated, so a member with no remark on a lower product may be only metastable too. Members can also differ in their cell, as each one's coverage shows, and unlike surfaces in their slab's thickness and in how fully they're ended."], "members": [{"member": "H", "note": "0.8 per nm²; H bonded to the surface's O at 0.97 Å; counted from a metastable form of the clean slab; its class is unchecked against measurements", "r²SCAN+rVV10": -0.76, "rev-vdW-DF2": -0.84, "RPBE-D3": -0.7, "HSE06-D3": -0.67, "ωB97M-V": -0.45}, {"member": "N", "note": "0.8 per nm²; N bonded to the surface's O at 1.43 Å, hydrogen-bonded, with 1 Al–O bond of the slab opened; counted from a metastable form of the clean slab; the search also met a lower product of a reaction, at -2.39 eV in r²SCAN+rVV10; its class is unchecked against measurements", "r²SCAN+rVV10": -1.14, "rev-vdW-DF2": -1.44, "RPBE-D3": -1.33, "HSE06-D3": -1.17, "ωB97M-V": -1.04}, {"member": "O", "note": "0.8 per nm²; O bonded to the surface's Al at 1.90 Å, hydrogen-bonded, with 1 Al–O bond of the slab opened; counted from a metastable form of the clean slab; its class is unchecked against measurements", "r²SCAN+rVV10": -2.52, "rev-vdW-DF2": -2.85, "RPBE-D3": -2.47, "HSE06-D3": -2.31, "ωB97M-V": -2.42}, {"member": "F", "note": "0.8 per nm²; F bonded to the surface's Al at 1.73 Å, hydrogen-bonded, with 1 Al–O and 1 O–H bonds of the slab opened; counted from a metastable form of the clean slab; its class is unchecked against measurements", "r²SCAN+rVV10": -3.34, "rev-vdW-DF2": -3.42, "RPBE-D3": -3.12, "HSE06-D3": -2.96, "ωB97M-V": -2.91}, {"member": "Cl", "note": "0.8 per nm²; Cl bonded to the surface's Al at 2.37 Å; counted from a metastable form of the clean slab; its class is unchecked against measurements", "r²SCAN+rVV10": -1.43, "rev-vdW-DF2": -1.42, "RPBE-D3": -1.31, "HSE06-D3": -1.19, "ωB97M-V": -0.96}], "agreement": {"margin": 0.05, "all methods": {"on_each_member's_sign": {"agree": 5, "disagree": 0}, "on_each_pair's_order": {"agree": 9, "disagree": 1}}, "rev-vdW-DF2 against r²SCAN+rVV10": {"on_each_member's_sign": {"agree": 5, "disagree": 0}, "on_each_pair's_order": {"agree": 9, "disagree": 0, "too_close_to_tell": 1}, "mean_difference": -0.156, "mean_absolute_difference_as_percent_of_the_mean_size": 8.7, "mean_absolute_difference_in_changes_between_members_as_percent_of_their_mean_size": 13.8}, "RPBE-D3 against r²SCAN+rVV10": {"on_each_member's_sign": {"agree": 5, "disagree": 0}, "on_each_pair's_order": {"agree": 9, "disagree": 0, "too_close_to_tell": 1}, "mean_difference": 0.052, "mean_absolute_difference_as_percent_of_the_mean_size": 7.0, "mean_absolute_difference_in_changes_between_members_as_percent_of_their_mean_size": 13.6}, "HSE06-D3 against r²SCAN+rVV10": {"on_each_member's_sign": {"agree": 5, "disagree": 0}, "on_each_pair's_order": {"agree": 9, "disagree": 0, "too_close_to_tell": 1}, "mean_difference": 0.178, "mean_absolute_difference_as_percent_of_the_mean_size": 10.3, "mean_absolute_difference_in_changes_between_members_as_percent_of_their_mean_size": 14.8}, "ωB97M-V against r²SCAN+rVV10": {"on_each_member's_sign": {"agree": 5, "disagree": 0}, "on_each_pair's_order": {"agree": 9, "disagree": 1}, "mean_difference": 0.282, "mean_absolute_difference_as_percent_of_the_mean_size": 15.3, "mean_absolute_difference_in_changes_between_members_as_percent_of_their_mean_size": 16.4}}}]}